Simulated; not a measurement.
{"material": "Fm-3m LaS(100) on F-43m NbRuSb(110)", "family": "metals on semiconductors and insulators", "design": {"substrate": "NbRuSb", "film": "LaS", "fit": 1}, "method": "One abrupt interface between two stoichiometric slabs in vacuum, at 0 K, with the film strained to the substrate. Indices are on the axes of each space group's standard setting. Each crystal was relaxed beforehand in r²SCAN+rVV10 in VASP. The learned potential PET-MAD ranked its faces and endings, and with D3 chose the arrangement, and but for magnetic metals and some other magnets set the film's thinning and inner displacements and each slab's far face, which DFT holds as they are. r²SCAN+rVV10 in our DFT code (PAW, 480 eV, dipole correction) relaxed up to 6 Å on each side of the interface, and the same atoms of each slab alone, for up to three pairs of endings. The values are those of the pair with the highest work of separation less the cost of its two cuts, which is the potential's less what the bare slabs gain in DFT. Band edges are those of the unstrained bulk crystals in HSE06, plus any spin–orbit shift from r²SCAN in VASP, lined up by the atoms' potentials in each slab's middle, and followed to the interface along any field there.", "check_against_measurements": {"summary": "The barriers were compared with published measurements on 249 pairs, whatever face was measured and with a pair's two barriers related by its measured gap, and were 0.45 eV off for electrons and 0.53 for holes (root mean square), with the largest misses on wide gaps. Their differences between two substrates under one metal beat predicting none, though for electrons only narrowly without the gaps of over 5 eV, but those between two metals on one substrate didn't: they were 0.44 eV off against 0.38, though 70% of those measured at 0.2 eV or more had the right sign. The works were compared with those of 62 pairs, mostly from liquid drops on ceramics or glass and then raised by 28% (the median by which the solid metals' calculated surface energies exceed their liquids' measured surface tensions), and were 0.76 J/m² too high on average, most of all on nitrides, SiC and diamond, and their differences were worse than predicting none (1.04 against 0.54 J/m²). The dipole is unchecked. Where two metals' barriers were calculated to differ by 0.65 eV or more, the measured difference was typically a third of that, so a ranking of metals is the calculation's, and may not hold in real contacts. The 25 electron barriers that were calculated at 0.6 eV or less, with 1.5 eV or more for holes, were 0.5 eV too low on average. About a fifth of the library was added after this comparison: most of its magnets, ordered alloys and semimetals, every crystal of over 24 atoms, and those with Pr, Nd or a noble gas. Eleven electron barriers with those metals, seven of them Cr's, were then 0.77 eV off, or 0.43 without Cr on BN, which was 2.2 eV too low. Three more were stopped unfinished.", "properties": {"electron barrier": {"bar": "missed, with an error in a change of substrate of 0.63 eV, against a bar of 0.40 and 1.31 for predicting no change", "least_change_taken_as_resolved": "0.65 eV"}, "hole barrier": {"bar": "missed, with an error in a change of substrate of 0.80 eV, against a bar of 0.40 and 1.71 for predicting no change", "least_change_taken_as_resolved": "0.8 eV"}}, "failed": {"a barrier's change between two metals on one substrate": "an error of 0.44 eV, against a bar of 0.40 and 0.38 for predicting no change", "work of separation": "an error in a change of 1.04 J/m², against a bar of 0.45 and 0.54 for predicting no change"}}, "warnings": ["Nothing tests how far the two crystals would react in time, or whether this interface could be grown. Other faces, endings or oxygen contents can give very different values."], "caution": "Some of these results are doubtful; see the notes after them.", "substrate": {"formula": "NbRuSb", "space_group": "F-43m", "lattice_lengths_A": [6.15, 6.15, 6.15], "face": "(110)", "cells_in_the_ending": 1, "outer_planes_before_relaxing": "NbRuSb, NbRuSb at 2.2 Å", "on_the_relaxed_bare_face": "each element's outermost atom lies at a depth of 0.0 Å for Sb, 0.4 Å for Ru and 0.4 Å for Nb", "hse06_gap_eV": 0.99, "r2scan_rvv10_gap_without_spin_orbit_coupling_eV": 0.56, "spin_orbit_coupling_included": true, "bare_ionisation_energy_eV": 4.67, "bare_electron_affinity_eV": 3.68}, "film": {"formula": "LaS", "space_group": "Fm-3m", "lattice_lengths_A": [5.866, 5.866, 5.866], "face": "(100)", "cells_in_the_ending": 1, "outer_planes_before_relaxing": "LaS, LaS at 2.9 Å", "on_the_relaxed_bare_face": "each element's outermost atom lies at a depth of 0.0 Å for S and 0.2 Å for La", "note": "The lattice lengths are the unstrained crystal's, and the bare levels the strained film's.", "bare_work_function_eV": 2.02}, "fit": "3 cells of LaS(100) on 2 of NbRuSb(110), with [011] along [1-10], in 53.5 Å² and 90 atoms; the film is strained by +4.8% and −1.1% in the plane and −0.6% along its normal", "values": {"electron_barrier_eV": 0.49, "hole_barrier_eV": 0.5, "work_of_separation_J_per_m2": 1.84, "shortest_distance_across_A": 2.78, "interface_dipole_eV": -2.15}, "standard_errors": {}, "definitions": {"electron_barrier_eV": "The substrate's conduction edge less the Fermi level.", "hole_barrier_eV": "The Fermi level less the substrate's valence edge.", "work_of_separation_J_per_m2": "The energy to part the interface into two relaxed slabs, with the film still strained.", "shortest_distance_across_A": "The shortest distance between an atom of the substrate and one of the film.", "interface_dipole_eV": "How far joining raises the film's levels against the substrate's, from where a common vacuum level puts them."}, "search": ["the learned potential PET-MAD, with D3's dispersion, relaxed 32 placings, and has a work of separation of 1.88 J/m² for this one", "NbRuSb ends, before relaxing and in one cell of its face, in NbRuSb, NbRuSb at 2.2 Å", "LaS ends, before relaxing and in one cell of its face, in LaS, LaS at 2.9 Å"], "other_endings": [], "bonding": "shortest distance across 2.78 Å (S–Nb, the film's atom first); contacts within 1.17 times their covalent radii and 0.7 Å of both atoms' shortest: S–Nb 3.7 per nm² at 2.78–2.87 Å, La–Ru 5.6 per nm² at 2.78–3.68 Å, La–Sb 7.5 per nm² at 3.31–3.74 Å, La–Nb 3.7 per nm² at 3.53 Å", "structure": {"cell_A": [[4.349, 0.0, 0.0], [0.0, 12.3, 0.0], [0.0, 0.0, 48.0]], "symbols": "Nb Ru Sb Nb Ru Sb Nb Ru Sb Nb Ru Sb Nb Ru Sb Nb Ru Sb Nb Ru Sb Nb Ru Sb Nb Ru Sb Nb Ru Sb Nb Ru Sb Nb Ru Sb Nb Ru Sb Nb Ru Sb Nb Ru Sb Nb Ru Sb Nb Ru Sb Nb Ru Sb Nb Ru Sb Nb Ru Sb Nb Ru Sb Nb Ru Sb La S La S La S La S La S La S La S La S La S La S La S La S", "substrate_atoms": 66, "positions_from_the_learned_potential_A": [[4.35, 0.06, 7.53], [2.18, 1.54, 7.55], [4.35, 3.19, 7.24], [2.17, 3.06, 9.5], [0.0, 4.67, 9.56], [2.17, 12.29, 9.62], [0.0, 0.01, 11.76], [2.17, 1.54, 11.76], [4.35, 3.08, 11.71], [2.17, 3.07, 13.91], [0.0, 4.61, 13.91], [2.17, 0.0, 13.91], [0.0, 0.0, 16.08], [2.17, 1.54, 16.08], [0.0, 3.07, 16.08], [2.17, 3.07, 18.25], [0.0, 4.61, 18.25], [2.17, 0.0, 18.25], [0.0, 0.0, 20.43], [2.17, 1.54, 20.43], [0.0, 3.07, 20.43], [2.17, 3.07, 22.6], [0.0, 4.61, 22.6], [2.17, 0.0, 22.6], [4.35, 12.3, 24.75], [2.17, 1.55, 24.75], [4.35, 3.07, 24.76], [2.17, 3.08, 26.9], [4.35, 4.64, 26.92], [2.17, 12.26, 26.89], [4.35, 0.09, 29.05], [2.17, 1.47, 28.99], [4.35, 3.08, 29.06], [4.35, 6.2, 7.53], [2.18, 7.69, 7.55], [4.35, 9.34, 7.24], [2.17, 9.21, 9.5], [0.0, 10.82, 9.56], [2.17, 6.14, 9.62], [0.0, 6.16, 11.76], [2.17, 7.69, 11.76], [4.35, 9.23, 11.71], [2.17, 9.22, 13.91], [0.0, 10.76, 13.91], [2.17, 6.15, 13.91], [0.0, 6.15, 16.08], [2.17, 7.69, 16.08], [0.0, 9.22, 16.08], [2.17, 9.22, 18.25], [0.0, 10.76, 18.25], [2.17, 6.15, 18.25], [0.0, 6.15, 20.43], [2.17, 7.69, 20.43], [0.0, 9.22, 20.43], [2.17, 9.22, 22.6], [0.0, 10.76, 22.6], [2.17, 6.15, 22.6], [0.0, 6.15, 24.78], [2.17, 7.68, 24.79], [0.0, 9.21, 24.77], [2.17, 9.24, 26.96], [4.35, 10.75, 26.91], [2.17, 6.15, 26.98], [4.35, 6.1, 29.17], [2.17, 7.65, 29.14], [4.35, 9.33, 29.16], [4.35, 9.09, 40.52], [2.17, 11.14, 40.76], [2.18, 11.14, 37.74], [4.35, 9.09, 37.73], [0.0, 9.11, 34.97], [2.17, 11.17, 34.73], [2.17, 10.98, 31.41], [4.34, 9.12, 32.26], [4.35, 4.99, 40.52], [2.17, 7.04, 40.76], [2.18, 7.04, 37.74], [4.35, 4.99, 37.73], [0.0, 4.97, 34.79], [2.18, 7.02, 34.81], [2.17, 7.16, 31.84], [4.34, 5.21, 31.79], [4.35, 0.89, 40.52], [2.17, 2.94, 40.76], [2.18, 2.94, 37.74], [4.35, 0.89, 37.73], [0.0, 0.89, 34.77], [2.17, 2.93, 34.67], [2.17, 2.93, 31.56], [4.35, 0.69, 31.87]], "relaxed_positions_A": [[4.35, 0.06, 7.53], [2.18, 1.54, 7.55], [4.35, 3.19, 7.24], [2.17, 3.06, 9.5], [0.0, 4.67, 9.56], [2.17, 12.29, 9.62], [0.0, 0.01, 11.76], [2.17, 1.54, 11.76], [4.35, 3.08, 11.71], [2.17, 3.07, 13.91], [0.0, 4.61, 13.91], [2.17, 0.0, 13.91], [0.0, 0.0, 16.08], [2.17, 1.54, 16.08], [0.0, 3.07, 16.08], [2.17, 3.07, 18.25], [0.0, 4.61, 18.25], [2.17, 0.0, 18.25], [0.0, 0.0, 20.43], [2.17, 1.54, 20.43], [0.0, 3.07, 20.43], [2.17, 3.07, 22.6], [0.0, 4.61, 22.6], [2.17, 0.0, 22.6], [4.35, 12.29, 24.76], [2.17, 1.53, 24.77], [4.35, 3.07, 24.76], [2.17, 3.05, 26.94], [4.35, 4.62, 26.92], [2.17, 12.24, 26.9], [4.35, 0.1, 29.08], [2.17, 1.48, 28.99], [4.35, 3.11, 29.09], [4.35, 6.2, 7.53], [2.18, 7.69, 7.55], [4.35, 9.34, 7.24], [2.17, 9.21, 9.5], [0.0, 10.82, 9.56], [2.17, 6.14, 9.62], [0.0, 6.16, 11.76], [2.17, 7.69, 11.76], [4.35, 9.23, 11.71], [2.17, 9.22, 13.91], [0.0, 10.76, 13.91], [2.17, 6.15, 13.91], [0.0, 6.15, 16.08], [2.17, 7.69, 16.08], [0.0, 9.22, 16.08], [2.17, 9.22, 18.25], [0.0, 10.76, 18.25], [2.17, 6.15, 18.25], [0.0, 6.15, 20.43], [2.17, 7.69, 20.43], [0.0, 9.22, 20.43], [2.17, 9.22, 22.6], [0.0, 10.76, 22.6], [2.17, 6.15, 22.6], [-0.0, 6.14, 24.79], [2.17, 7.68, 24.8], [-0.0, 9.21, 24.77], [2.17, 9.21, 26.98], [4.35, 10.76, 26.93], [2.17, 6.11, 26.96], [4.35, 6.1, 29.2], [2.17, 7.62, 29.1], [4.35, 9.29, 29.15], [4.34, 9.17, 40.53], [2.17, 11.22, 40.77], [2.18, 11.22, 37.75], [4.34, 9.17, 37.75], [-0.0, 9.2, 34.99], [2.17, 11.24, 34.72], [2.17, 11.15, 31.56], [4.35, 9.24, 32.27], [4.34, 5.07, 40.53], [2.17, 7.12, 40.77], [2.18, 7.12, 37.75], [4.34, 5.07, 37.75], [-0.0, 5.06, 34.83], [2.17, 7.11, 34.82], [2.17, 7.29, 31.87], [4.35, 5.32, 31.87], [4.34, 0.97, 40.53], [2.17, 3.02, 40.77], [2.18, 3.02, 37.75], [4.34, 0.97, 37.75], [-0.0, 0.96, 34.79], [2.17, 3.01, 34.67], [2.17, 3.11, 31.59], [4.35, 0.82, 31.86]], "largest_force_eV_per_A": 0.07}, "notes_on_the_results": {"known_limit": "Against measurements of liquid metals on crystals with a gap, this method's works of separation did worse than predicting no change. They are those of ideal, clean faces, and can be many times the measured ones, above all on diamond, SiC and nitrides. Our DFT code often warns that a k-mesh, which is shifted off Γ, lacks the crystal's symmetry. For 107 bulk crystals with that warning, the HSE06 gaps were within 0.1 eV of VASP's. Its effect on the slabs is untested. ", "warnings": ["Alone, the slab of NbRuSb has states deep in its gap, as a face that isn't fully reconstructed does. Its bare levels, the dipole and the work may therefore be far from a real surface's, and so may the line-up where the crystals hardly bond."]}, "run_times": ["structure search with the learned potential PET-MAD and D3 (90 atoms): 137 s on 16 vCPUs (AMD EPYC).", "r²SCAN+rVV10 potentials and edges of a bulk crystal in our DFT code (3 atoms): 7 s on 16 vCPUs (Intel Xeon).", "HSE06 band edges of a bulk crystal in our DFT code (3 atoms): 9 s on 16 vCPUs (AMD EPYC).", "r²SCAN+rVV10 relaxation of a slab in our DFT code, 3 runs (24 to 90 atoms): 34 to 374 s each on 16 vCPUs (Intel Xeon).", "r²SCAN+rVV10 single point of a slab in our DFT code, 3 runs (24 to 90 atoms): 45 to 505 s each on 16 vCPUs (Intel Xeon)."]}